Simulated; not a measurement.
{"material": "Pnma Ru₄Si₃(001) on I4/mmm XeF₂(101)", "family": "metals on semiconductors and insulators", "design": {"substrate": "XeF2", "film": "Ru4Si3", "fit": 1}, "method": "Our DFT code. r²SCAN+rVV10 with PAW at 480 eV and a dipole correction, on two stoichiometric slabs that meet at one interface, in vacuum. A metal's slab is about 12 Å thick, and another's about 18 to 22 Å, or less in the densest crystals. The learned potential PET-MAD, with D3, thins the strained film, relaxes each slab's far face, and searches the placings of a few stored endings. It moves a magnetic metal, and some other magnets, only as a whole, and those thin as a usual metal does. For up to three pairs of endings, DFT then relaxes up to 6 Å on each side of the interface, with the rest of the film rigid, and the same atoms of each slab alone. The values are those of the pair with the highest work of separation less the cost of its two cuts, which is the potential's less what the bare slabs gain in DFT. Band edges are the unstrained bulk crystals' in HSE06, plus spin–orbit shifts from r²SCAN in VASP where an element is as heavy as Cu (in a magnet, only with Se, Br, Te or I). They are lined up by the atoms' potentials in each slab's middle, and followed to the interface along any field there. Where a metal's carriers enter r²SCAN's own bands, they are read just behind the relaxed atoms. The crystals were relaxed once beforehand in VASP's r²SCAN+rVV10, and PET-MAD ranked their faces.", "check_against_measurements": {"summary": "The barriers were compared with published measurements on 249 pairs, whatever face was measured and with a pair's two barriers related by its measured gap, and were 0.45 eV off for electrons and 0.53 for holes (root mean square), with the largest misses on wide gaps. Their differences between two substrates under one metal beat predicting none, though for electrons only narrowly without the gaps of over 5 eV, but those between two metals on one substrate didn't: they were 0.44 eV off against 0.38, though 70% of those measured at 0.2 eV or more had the right sign. The works were compared with those of 62 pairs, mostly from liquid drops on ceramics or glass and then raised by 28% (the median by which the solid metals' calculated surface energies exceed their liquids' measured surface tensions), and were 0.76 J/m² too high on average, most of all on nitrides, SiC and diamond, and their differences were worse than predicting none (1.04 against 0.54 J/m²). The dipole is unchecked. Where two metals' barriers were calculated to differ by 0.65 eV or more, the measured difference was typically a third of that, so a ranking of metals is the calculation's, and may not hold in real contacts. The 25 electron barriers that were calculated at 0.6 eV or less, with 1.5 eV or more for holes, were 0.5 eV too low on average. About a fifth of the library was added after this comparison: most of its magnets, ordered alloys and semimetals, every crystal of over 24 atoms, and those with Pr, Nd or a noble gas. Eleven electron barriers with those metals, seven of them Cr's, were then 0.77 eV off, or 0.43 without Cr on BN, which was 2.2 eV too low. Three more were stopped unfinished.", "properties": {"electron barrier": {"bar": "missed, with an error in a change of substrate of 0.63 eV, against a bar of 0.40 and 1.31 for predicting no change", "least_change_taken_as_resolved": "0.65 eV"}, "hole barrier": {"bar": "missed, with an error in a change of substrate of 0.80 eV, against a bar of 0.40 and 1.71 for predicting no change", "least_change_taken_as_resolved": "0.8 eV"}}, "failed": {"a barrier's change between two metals on one substrate": "an error of 0.44 eV, against a bar of 0.40 and 0.38 for predicting no change", "work of separation": "an error in a change of 1.04 J/m², against a bar of 0.45 and 0.54 for predicting no change"}}, "known_limit": "Against measurements of liquid metals on crystals with a gap, this method's works of separation did worse than predicting no change. They are those of ideal, clean faces, and can be many times the measured ones, above all on diamond, SiC and nitrides. Our DFT code often warns that a k-mesh, which is shifted off Γ, lacks the crystal's symmetry. For 107 bulk crystals with that warning, the HSE06 gaps were within 0.1 eV of VASP's. Its effect on the slabs is untested.", "no_result": "In the learned potential PET-MAD the two crystals' atoms mix at once, so the search found no abrupt interface.", "run_times": ["r²SCAN+rVV10 potentials and edges of a bulk crystal in our DFT code (3 atoms): 5 s on 16 vCPUs (AMD EPYC).", "HSE06 band edges of a bulk crystal in our DFT code (3 atoms): 7 s on 16 vCPUs (AMD EPYC)."]}